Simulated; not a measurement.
{"subject": "A substitution in water: the Si–O bond of Si–OH at a corner of the cage Si₄O₆, whose other corners bear H, attacked in water by water, helped by H₃PO₄, with 3 further water molecules", "context": "The cluster is a free molecule that stands for one site of SiO₂, with no lattice to hold it. The etchant is met in hot phosphoric acid. Clusters and etchants are crossed systematically, so this needn't be a workable etch, and one step's rate isn't a film's etch rate.", "cluster_smiles": "O1[SiH]2O[SiH]3O[SiH]1O[Si:1]([OH:2])(O2)O3", "etchant_smiles": "[OH2:3].OP(O)(O)=O", "numbered_atoms": "1 is the centre, 2 leaves it, and 3 or an atom like it attacks. Protons on N, O, S and halogens are free to move, so the names are of the starting forms.", "total_charge": 0, "method": {"search": "A learned potential (OrbMol-v2), with a correction for the solvent that we fitted to DFT, searched at random for the complexes, intermediates and saddles, with protons passing directly or by way of the other molecules. It kept only paths on which the named etchant breaks the named bond, though a water may bind the centre too, and which leave the cluster's other bonds whole. So an attack by another of the molecules, on another bond or on a capping group may be faster. Most of that search ran on a quicker network that we taught to copy the potential, which then refined the lowest. All structures are closed shells, so no path by way of radicals, or of the solid's own electrons and holes, was searched.", "structures_and_vibrations": "B3LYP-D4 in PySCF, in a C-PCM continuum of water with SMD's radii (but at least 2 Å for metals), then converged the lowest candidates, followed each saddle downhill to both its ends by relaxations in short steps, and gave the vibrations, by differences of its forces. Its basis is def2-SVP on H to F, and def2-TZVP on heavier atoms without the main groups' f functions, with diffuse functions on N, chalcogens and halogens. Every structure, vibration and energy here is from DFT or beyond. ", "energies": "Final energies are single points by PySCF, in the def2-TZVPD basis with density fitting, in SMD's continuum of water at 25 °C, with SMD18's radii for Br and I and at least 2 Å for each metal. Elements past Kr have def2's scalar-relativistic core potentials, and there is no other relativity, no spin–orbit coupling and no counterpoise correction. The second continuum is C-PCM, with 1.2 times the van der Waals radii (1.32 Å for H, and at least 2.4 Å for metals) and no surface tensions. The values in a vacuum are on the same structures. There most ions with two or more negative charges don't bind their last electrons, which only the basis holds in.", "charges_and_bond_orders": "Charges, Wiberg's bond orders (both in intrinsic atomic orbitals) and frontier levels are ωB97M-V's in SMD. Atoms are numbered by their lines in that point's own structure, and angles are in degrees.", "free_energies": "A free energy adds to each method's energy the zero-point and thermal terms of a rigid rotor and harmonic oscillator, with Grimme's free-rotor entropy for soft modes, at 1 mol/L. Each state is the lowest arrangement that was found for it, with no symmetry number or entropy of conformers, so values are for one bond. Changes of conformer and of hydrogen bonds, the moves of protons away from an intermediate's centre or within the reactants' and products' complexes, and a metal's uptake of water are all taken to be fast.", "barriers_and_rates": "The barrier is the largest rise in free energy along the path, from the separate reactants, their complex, or any intermediate that is reached before that rise's top. B3LYP-D4, with estimated thermal terms, judges which minima off the path are so reached. But where such a minimum seemed deep enough to raise the barrier, and its way in lay within about 30 kJ/mol of that top, ωB97M-V at 25 °C settles it for all methods. Every method's barrier is along the path that is lowest by ωB97M-V, which needn't be its own lowest. Rates are Eyring's, with no tunnelling or recrossing. The continuum is that of pure water at 25 °C at every temperature, which is a rough stand-in for a hot or concentrated bath, and its own entropy is counted in the energy. Bringing molecules together costs a gas's entropy here, so a barrier from the separate reactants probably grows too fast with temperature, by roughly 15 kJ/mol in 100 K, and these rates give no reliable activation energy."}, "known_errors": "These calculations missed their check against measurements, in every method. On 31 measured rates of molecules in water, ωB97M-V's barriers are 13 kJ/mol (17%) off on average, which is over a hundredfold in rate. It orders 49 of 53 clearly different pairs of molecules' rates rightly, but its differences are about as far off as the measured ones are large. Against 19 etch rates of Si, Ge and their compounds, each taken as one site's barrier, it's 27 kJ/mol (30%) off, and orders only 16 of 21 clear pairs rightly, so it doesn't predict selectivities. Its 22 activation energies are 30 kJ/mol (51%) too low on average. No molecule tested an oxidation, fluoride's attack on Si, or any bond of Si or Ge but Si–O, and nothing tested HfO₂, ZrO₂, a low-k film or any III–V compound but AlN. For Si–O bonds, ωB97M-V's barriers are 13 kJ/mol (19%) too high on average for four methylsiloxanes with H₃O⁺ and OH⁻, but 30 (30%) too low against six etch rates of silica. Water's own path also runs in such a bath, so a barrier above water's doesn't mean that this etchant slows the step. In our own tests, three new searches in place of the one, with an earlier and less thorough way of following them up, moved 102 barriers by 4 kJ/mol (6%) on average, 13 of them by over 10, and by at most 26. Converging and vibrating the structures again in a triple-zeta basis on every atom moved 21 smaller cases' barriers by 1.2 kJ/mol (1.4%) on average, and by at most 4. The forces leave out the grid's response. Adding it, on a finer grid, moved 34 structures' free energies by 0.3 kJ/mol on average (0.4% of a typical barrier), and by at most 3.", "separate_reactants": {"about": "The zero of every level is the cluster alone at 1 mol/L, and the etchant together with its waters at 1 mol/L, each in the continuum.", "cluster": {"centre": "Si2", "centre's_charge": 1.95, "centre's_neighbours": [{"atoms": "Si2–O1", "group": "OH, which leaves", "length_ang": 1.6, "bond_order": 0.84, "charge": -0.88, "hydrogen_bonds_accepted": 0}, {"atoms": "Si2–O3", "group": "O(Si)", "length_ang": 1.649, "bond_order": 0.7, "charge": -1.01, "hydrogen_bonds_accepted": 0, "angle_from_the_leaving_atom": 110}, {"atoms": "Si2–O10", "group": "O(Si)", "length_ang": 1.654, "bond_order": 0.69, "charge": -1.02, "hydrogen_bonds_accepted": 0, "angle_from_the_leaving_atom": 115}, {"atoms": "Si2–O11", "group": "O(Si)", "length_ang": 1.654, "bond_order": 0.69, "charge": -1.02, "hydrogen_bonds_accepted": 0, "angle_from_the_leaving_atom": 115}], "highest_filled_eV": -12.014, "lowest_empty_eV": 0.717}, "etchant_with_its_waters": {"molecules": "H₃PO₄ + 4 H₂O", "highest_filled_eV": -11.133}}, "mechanism": "associative: the centre takes a new group, and the bond breaks afterwards", "lowest_path_found": [{"point": "the reactants' complex", "molecules": "Si₄H₄O₇ + H₃PO₄ + 4 H₂O", "free_energy_at_25_C_kJ_per_mol": {"ωB97M-V": 14.9, "PBE0-D3(BJ)": 8.1, "r²SCAN-D4": 8.1, "LC-ωPBE-D3(BJ)": 10.7, "ωB97M-V in C-PCM": 15.1}, "energy_without_thermal_terms_by_ωB97M-V_kJ_per_mol": -41.0, "centre": "Si8", "centre's_charge": 1.92, "centre's_neighbours": [{"atoms": "Si8–O9", "group": "OH, which leaves", "length_ang": 1.588, "bond_order": 0.88, "charge": -0.9, "hydrogen_bonds_accepted": 0}, {"atoms": "Si8–O7", "group": "O(Si)", "length_ang": 1.656, "bond_order": 0.7, "charge": -1.01, "hydrogen_bonds_accepted": 0, "angle_from_the_leaving_atom": 112}, {"atoms": "Si8–O10", "group": "O(Si)", "length_ang": 1.668, "bond_order": 0.65, "charge": -1.0, "hydrogen_bonds_accepted": 1, "angle_from_the_leaving_atom": 115}, {"atoms": "Si8–O11", "group": "O(Si)", "length_ang": 1.655, "bond_order": 0.68, "charge": -1.01, "hydrogen_bonds_accepted": 0, "angle_from_the_leaving_atom": 117}]}, {"point": "saddle 1", "what": "Between the two ends of its descents, Si8–O19 forms.", "unstable_mode_per_cm": "99i", "that_mode_mostly_changes": ["Si8–O19"], "free_energy_at_25_C_kJ_per_mol": {"ωB97M-V": 49.0, "PBE0-D3(BJ)": 47.9, "r²SCAN-D4": 44.8, "LC-ωPBE-D3(BJ)": 49.0, "ωB97M-V in C-PCM": 45.8}, "energy_without_thermal_terms_by_ωB97M-V_kJ_per_mol": -14.3, "centre": "Si8", "centre's_charge": 1.88, "centre's_neighbours": [{"atoms": "Si8–O9", "group": "OH, which leaves", "length_ang": 1.605, "bond_order": 0.84, "charge": -0.87, "hydrogen_bonds_accepted": 1}, {"atoms": "Si8–O7", "group": "O(Si)", "length_ang": 1.681, "bond_order": 0.64, "charge": -1.0, "hydrogen_bonds_accepted": 1, "angle_from_the_leaving_atom": 119}, {"atoms": "Si8–O10", "group": "O(Si)", "length_ang": 1.693, "bond_order": 0.64, "charge": -1.02, "hydrogen_bonds_accepted": 0, "angle_from_the_leaving_atom": 100}, {"atoms": "Si8–O11", "group": "O(Si)", "length_ang": 1.66, "bond_order": 0.69, "charge": -1.0, "hydrogen_bonds_accepted": 0, "angle_from_the_leaving_atom": 124}, {"atoms": "Si8–O19", "group": "OH₂", "length_ang": 2.397, "bond_order": 0.18, "charge": -0.75, "hydrogen_bonds_accepted": 0, "angle_from_the_leaving_atom": 82}]}, {"point": "intermediate 1", "what": "an adduct", "molecules": "Si₄H₆O₈ + H₃PO₄ + 3 H₂O", "free_energy_at_25_C_kJ_per_mol": {"ωB97M-V": 36.0, "PBE0-D3(BJ)": 34.7, "r²SCAN-D4": 32.4, "LC-ωPBE-D3(BJ)": 31.5, "ωB97M-V in C-PCM": 37.8}, "energy_without_thermal_terms_by_ωB97M-V_kJ_per_mol": -29.9, "centre": "Si8", "centre's_charge": 1.87, "centre's_neighbours": [{"atoms": "Si8–O9", "group": "OH, which leaves", "length_ang": 1.652, "bond_order": 0.77, "charge": -0.89, "hydrogen_bonds_accepted": 0}, {"atoms": "Si8–O7", "group": "O(Si)", "length_ang": 1.767, "bond_order": 0.56, "charge": -1.03, "hydrogen_bonds_accepted": 0, "angle_from_the_leaving_atom": 92}, {"atoms": "Si8–O10", "group": "O(Si)", "length_ang": 1.692, "bond_order": 0.64, "charge": -1.02, "hydrogen_bonds_accepted": 0, "angle_from_the_leaving_atom": 130}, {"atoms": "Si8–O11", "group": "O(Si)", "length_ang": 1.703, "bond_order": 0.61, "charge": -1.0, "hydrogen_bonds_accepted": 1, "angle_from_the_leaving_atom": 122}, {"atoms": "Si8–O18", "group": "OH₂", "length_ang": 1.862, "bond_order": 0.42, "charge": -0.7, "hydrogen_bonds_accepted": 0, "angle_from_the_leaving_atom": 84}], "imaginary_modes_counted_as_real_per_cm": ["89i"]}, {"point": "saddle 2", "what": "Between the two ends of its descents, H29 moves from O16 to O20 and H31 moves from O12 to O17.", "unstable_mode_per_cm": "665i", "that_mode_mostly_changes": ["O12–H31", "O17–H31"], "free_energy_at_25_C_kJ_per_mol": {"ωB97M-V": 57.4, "PBE0-D3(BJ)": 49.1, "r²SCAN-D4": 43.3, "LC-ωPBE-D3(BJ)": 48.7}, "energy_without_thermal_terms_by_ωB97M-V_kJ_per_mol": -1.5, "note": "By ωB97M-V, with the thermal terms, it lies under a neighbouring minimum, and so is no barrier from that side.", "centre": "Si8", "centre's_charge": 1.86, "centre's_neighbours": [{"atoms": "Si8–O9", "group": "OH, which leaves", "length_ang": 1.653, "bond_order": 0.77, "charge": -0.89, "hydrogen_bonds_accepted": 0}, {"atoms": "Si8–O7", "group": "O(Si)", "length_ang": 1.691, "bond_order": 0.64, "charge": -1.02, "hydrogen_bonds_accepted": 0, "angle_from_the_leaving_atom": 125}, {"atoms": "Si8–O10", "group": "O(Si)", "length_ang": 1.773, "bond_order": 0.56, "charge": -1.03, "hydrogen_bonds_accepted": 0, "angle_from_the_leaving_atom": 92}, {"atoms": "Si8–O11", "group": "O(Si)", "length_ang": 1.703, "bond_order": 0.61, "charge": -1.0, "hydrogen_bonds_accepted": 1, "angle_from_the_leaving_atom": 126}, {"atoms": "Si8–O12", "group": "OH", "length_ang": 1.865, "bond_order": 0.43, "charge": -0.73, "hydrogen_bonds_accepted": 2, "angle_from_the_leaving_atom": 86}], "other_changing_bonds": [{"atoms": "O12–H31", "length_ang": 1.207, "bond_order": 0.41}, {"atoms": "O16–H29", "length_ang": 1.459, "bond_order": 0.22}, {"atoms": "O17–H31", "length_ang": 1.206, "bond_order": 0.42}, {"atoms": "O20–H29", "length_ang": 1.05, "bond_order": 0.6}], "other_imaginary_modes_counted_as_real_per_cm": ["144i"]}, {"point": "intermediate 2", "what": "an adduct", "molecules": "Si₄H₅O₈⁻ + H₃PO₄ + H₃O⁺ + 2 H₂O", "free_energy_at_25_C_kJ_per_mol": {"ωB97M-V": 58.9, "PBE0-D3(BJ)": 52.4, "r²SCAN-D4": 48.2, "LC-ωPBE-D3(BJ)": 52.0, "ωB97M-V in C-PCM": 65.8}, "energy_without_thermal_terms_by_ωB97M-V_kJ_per_mol": -8.7, "centre": "Si8", "centre's_charge": 1.86, "centre's_neighbours": [{"atoms": "Si8–O9", "group": "OH, which leaves", "length_ang": 1.662, "bond_order": 0.76, "charge": -0.9, "hydrogen_bonds_accepted": 0}, {"atoms": "Si8–O7", "group": "O(Si)", "length_ang": 1.7, "bond_order": 0.62, "charge": -1.02, "hydrogen_bonds_accepted": 0, "angle_from_the_leaving_atom": 124}, {"atoms": "Si8–O10", "group": "O(Si)", "length_ang": 1.798, "bond_order": 0.54, "charge": -1.03, "hydrogen_bonds_accepted": 0, "angle_from_the_leaving_atom": 90}, {"atoms": "Si8–O11", "group": "O(Si)", "length_ang": 1.713, "bond_order": 0.6, "charge": -1.0, "hydrogen_bonds_accepted": 1, "angle_from_the_leaving_atom": 128}, {"atoms": "Si8–O12", "group": "OH", "length_ang": 1.803, "bond_order": 0.5, "charge": -0.8, "hydrogen_bonds_accepted": 2, "angle_from_the_leaving_atom": 88}], "imaginary_modes_counted_as_real_per_cm": ["104i"]}, {"point": "saddle 3", "what": "Between the two ends of its descents, H29 moves from O16 to O9 and H35 moves from O12 to O17.", "unstable_mode_per_cm": "518i", "that_mode_mostly_changes": ["O9–H29", "O16–H29"], "free_energy_at_25_C_kJ_per_mol": {"ωB97M-V": 51.4, "PBE0-D3(BJ)": 42.0, "r²SCAN-D4": 35.1, "LC-ωPBE-D3(BJ)": 43.2, "ωB97M-V in C-PCM": 59.2}, "energy_without_thermal_terms_by_ωB97M-V_kJ_per_mol": -7.2, "note": "By ωB97M-V, with the thermal terms, it lies under a neighbouring minimum, and so is no barrier from that side.", "centre": "Si8", "centre's_charge": 1.87, "centre's_neighbours": [{"atoms": "Si8–O9", "group": "OH, which leaves", "length_ang": 1.786, "bond_order": 0.51, "charge": -0.78, "hydrogen_bonds_accepted": 1}, {"atoms": "Si8–O7", "group": "O(Si)", "length_ang": 1.707, "bond_order": 0.61, "charge": -1.01, "hydrogen_bonds_accepted": 1, "angle_from_the_leaving_atom": 93}, {"atoms": "Si8–O10", "group": "O(Si)", "length_ang": 1.696, "bond_order": 0.65, "charge": -1.02, "hydrogen_bonds_accepted": 0, "angle_from_the_leaving_atom": 90}, {"atoms": "Si8–O11", "group": "O(Si)", "length_ang": 1.773, "bond_order": 0.56, "charge": -1.03, "hydrogen_bonds_accepted": 0, "angle_from_the_leaving_atom": 172}, {"atoms": "Si8–O20", "group": "OH", "length_ang": 1.694, "bond_order": 0.67, "charge": -0.82, "hydrogen_bonds_accepted": 2, "angle_from_the_leaving_atom": 85}], "other_changing_bonds": [{"atoms": "O9–H29", "length_ang": 1.238, "bond_order": 0.38}, {"atoms": "O12–H35", "length_ang": 1.066, "bond_order": 0.58}, {"atoms": "O16–H29", "length_ang": 1.167, "bond_order": 0.45}, {"atoms": "O17–H35", "length_ang": 1.429, "bond_order": 0.25}]}, {"point": "intermediate 3", "what": "an adduct", "molecules": "Si₄H₆O₈ + H₃PO₄ + 3 H₂O", "free_energy_at_25_C_kJ_per_mol": {"ωB97M-V": 37.0, "PBE0-D3(BJ)": 34.9, "r²SCAN-D4": 32.3, "LC-ωPBE-D3(BJ)": 33.0, "ωB97M-V in C-PCM": 40.3}, "energy_without_thermal_terms_by_ωB97M-V_kJ_per_mol": -33.6, "centre": "Si8", "centre's_charge": 1.87, "centre's_neighbours": [{"atoms": "Si8–O9", "group": "OH₂, which leaves", "length_ang": 1.858, "bond_order": 0.43, "charge": -0.71, "hydrogen_bonds_accepted": 0}, {"atoms": "Si8–O7", "group": "O(Si)", "length_ang": 1.766, "bond_order": 0.56, "charge": -1.03, "hydrogen_bonds_accepted": 0, "angle_from_the_leaving_atom": 175}, {"atoms": "Si8–O10", "group": "O(Si)", "length_ang": 1.708, "bond_order": 0.6, "charge": -1.0, "hydrogen_bonds_accepted": 1, "angle_from_the_leaving_atom": 90}, {"atoms": "Si8–O11", "group": "O(Si)", "length_ang": 1.69, "bond_order": 0.64, "charge": -1.02, "hydrogen_bonds_accepted": 0, "angle_from_the_leaving_atom": 87}, {"atoms": "Si8–O19", "group": "OH", "length_ang": 1.654, "bond_order": 0.77, "charge": -0.89, "hydrogen_bonds_accepted": 0, "angle_from_the_leaving_atom": 84}]}, {"point": "saddle 4", "what": "Between the two ends of its descents, Si8–O9 breaks.", "unstable_mode_per_cm": "95i", "that_mode_mostly_changes": ["Si8–O9"], "free_energy_at_25_C_kJ_per_mol": {"ωB97M-V": 47.4, "PBE0-D3(BJ)": 47.6, "r²SCAN-D4": 43.6, "LC-ωPBE-D3(BJ)": 50.0, "ωB97M-V in C-PCM": 46.6}, "energy_without_thermal_terms_by_ωB97M-V_kJ_per_mol": -19.9, "centre": "Si8", "centre's_charge": 1.9, "centre's_neighbours": [{"atoms": "Si8–O9", "group": "OH₂, which leaves", "length_ang": 2.48, "bond_order": 0.15, "charge": -0.75, "hydrogen_bonds_accepted": 0}, {"atoms": "Si8–O7", "group": "O(Si)", "length_ang": 1.654, "bond_order": 0.7, "charge": -1.0, "hydrogen_bonds_accepted": 0, "angle_from_the_leaving_atom": 78}, {"atoms": "Si8–O10", "group": "O(Si)", "length_ang": 1.688, "bond_order": 0.65, "charge": -1.02, "hydrogen_bonds_accepted": 0, "angle_from_the_leaving_atom": 179}, {"atoms": "Si8–O11", "group": "O(Si)", "length_ang": 1.668, "bond_order": 0.66, "charge": -1.0, "hydrogen_bonds_accepted": 1, "angle_from_the_leaving_atom": 80}, {"atoms": "Si8–O20", "group": "OH", "length_ang": 1.613, "bond_order": 0.8, "charge": -0.85, "hydrogen_bonds_accepted": 1, "angle_from_the_leaving_atom": 77}]}, {"point": "the products' complex", "molecules": "Si₄H₄O₇ + H₃PO₄ + 4 H₂O", "free_energy_at_25_C_kJ_per_mol": {"ωB97M-V": 18.2, "PBE0-D3(BJ)": 11.6, "r²SCAN-D4": 11.4, "LC-ωPBE-D3(BJ)": 14.0, "ωB97M-V in C-PCM": 17.6}, "energy_without_thermal_terms_by_ωB97M-V_kJ_per_mol": -41.5, "centre": "Si8", "centre's_charge": 1.93, "centre's_neighbours": [{"atoms": "Si8–O9", "group": "OH₂, which leaves", "length_ang": 3.691, "bond_order": 0, "charge": -0.75, "hydrogen_bonds_accepted": 1}, {"atoms": "Si8–O7", "group": "O(Si)", "length_ang": 1.649, "bond_order": 0.71, "charge": -1.01, "hydrogen_bonds_accepted": 0}, {"atoms": "Si8–O10", "group": "O(Si)", "length_ang": 1.663, "bond_order": 0.67, "charge": -1.01, "hydrogen_bonds_accepted": 1}, {"atoms": "Si8–O11", "group": "O(Si)", "length_ang": 1.67, "bond_order": 0.65, "charge": -1.0, "hydrogen_bonds_accepted": 1}, {"atoms": "Si8–O20", "group": "OH", "length_ang": 1.582, "bond_order": 0.9, "charge": -0.91, "hydrogen_bonds_accepted": 0}]}], "barrier": {"at_25_C_kJ_per_mol": {"ωB97M-V": 58.9, "LC-ωPBE-D3(BJ)": 52.0}, "range_over_the_methods_kJ_per_mol": 18.4, "that_range_as_percent_of_ωB97M-V's_barrier": 31, "by_ωB97M-V_it_runs": "from the separate reactants to intermediate 2", "its_parts_by_ωB97M-V_kJ_per_mol": {"energy_in_a_vacuum": -56.7, "the_continuum": 48.0, "zero_point_energy": 9.8, "thermal_enthalpy": -1.1, "minus_T_times_entropy": 58.9}, "the_same_rise_by_the_structures'_B3LYP-D4_kJ_per_mol": 39.2}, "rates": [{"celsius": 25, "barrier_by_ωB97M-V_kJ_per_mol": 58.9, "log10_of_the_rate_per_second_with_1_mol_per_L_of_etchant": {"ωB97M-V": 2.5, "PBE0-D3(BJ)": 3.6, "r²SCAN-D4": 4.4, "LC-ωPBE-D3(BJ)": 3.7, "ωB97M-V in C-PCM": 1.1}, "log10_of_the_dilute_rate_constant_from_the_separate_reactants_by_ωB97M-V_L_per_mol_s": 2.5}, {"celsius": 80, "barrier_by_ωB97M-V_kJ_per_mol": 70.6, "log10_of_the_rate_per_second_with_1_mol_per_L_of_etchant": {"ωB97M-V": 2.4, "PBE0-D3(BJ)": 3.4, "r²SCAN-D4": 4.0, "LC-ωPBE-D3(BJ)": 3.4, "ωB97M-V in C-PCM": 1.3}}, {"celsius": 160, "barrier_by_ωB97M-V_kJ_per_mol": 87.7, "log10_of_the_rate_per_second_with_1_mol_per_L_of_etchant": {"ωB97M-V": 2.4, "PBE0-D3(BJ)": 3.2, "r²SCAN-D4": 3.7, "LC-ωPBE-D3(BJ)": 3.2, "ωB97M-V in C-PCM": 1.4}}], "other_minima": [{"point": "intermediate 4", "what": "an adduct", "molecules": "Si₄H₆PO₁₁⁻ + H₃O⁺ + 3 H₂O", "free_energy_at_25_C_kJ_per_mol": {"ωB97M-V": 28.5, "PBE0-D3(BJ)": 25.0, "r²SCAN-D4": 21.7, "LC-ωPBE-D3(BJ)": 22.8, "ωB97M-V in C-PCM": 32.5}, "energy_without_thermal_terms_by_ωB97M-V_kJ_per_mol": -45.0, "centre": "Si8", "centre's_charge": 1.86, "centre's_neighbours": [{"atoms": "Si8–O9", "group": "OH, which leaves", "length_ang": 1.671, "bond_order": 0.72, "charge": -0.85, "hydrogen_bonds_accepted": 1}, {"atoms": "Si8–O7", "group": "O(Si)", "length_ang": 1.707, "bond_order": 0.6, "charge": -1.0, "hydrogen_bonds_accepted": 1, "angle_from_the_leaving_atom": 122}, {"atoms": "Si8–O10", "group": "O(Si)", "length_ang": 1.707, "bond_order": 0.62, "charge": -1.01, "hydrogen_bonds_accepted": 1, "angle_from_the_leaving_atom": 129}, {"atoms": "Si8–O11", "group": "O(Si)", "length_ang": 1.779, "bond_order": 0.55, "charge": -1.03, "hydrogen_bonds_accepted": 0, "angle_from_the_leaving_atom": 89}, {"atoms": "Si8–O16", "group": "O(P)", "length_ang": 1.78, "bond_order": 0.5, "charge": -0.97, "hydrogen_bonds_accepted": 0, "angle_from_the_leaving_atom": 85}]}], "other_saddles_or_held_points": {"about": "These are the structures' own B3LYP-D4 energies, with no thermal terms, above the reactants' complex. None is on the paths above.", "list": [{"between": ["the reactants' complex", "intermediate 4"], "is_a_saddle": true, "energy_kJ_per_mol": 21.7, "changing_bonds_ang": ["Si–O 2.35"]}, {"between": ["the reactants' complex", "intermediate 2"], "is_a_saddle": true, "energy_kJ_per_mol": 40.3, "changing_bonds_ang": ["Si–O 1.88", "O–H 1.25", "O–H 1.18"]}, {"between": ["the products' complex", "an adduct"], "is_a_saddle": true, "energy_kJ_per_mol": 42.3, "changing_bonds_ang": ["Si–O 2.82"]}, {"between": ["the products' complex", "intermediate 2"], "is_a_saddle": true, "energy_kJ_per_mol": 48.2, "changing_bonds_ang": ["Si–O 1.86", "O–H 1.25", "O–H 1.17", "O–H 1.43", "O–H 1.06"]}, {"between": ["intermediate 3", "an adduct"], "is_a_saddle": true, "energy_kJ_per_mol": 48.8, "changing_bonds_ang": ["Si–O 2.68"]}]}, "starts_in_the_search": 9049, "doubts": ["Some of these results are doubtful; see the notes after them."], "series": ["Si–OH on a siloxane cage, in which what changes is the cage", "Si–OH at a corner of the cage Si₄O₆, whose other corners bear H with each etchant"], "structures_ang": {"the separate cluster": ["O -0.024 -1.476 2.688", "Si -0.026 -0.721 1.277", "O 0.973 0.590 1.333", "Si 1.116 1.520 -0.035", "O 1.568 0.453 -1.224", "Si 0.613 -0.879 -1.489", "O -0.903 -0.265 -1.765", "Si -1.562 0.739 -0.619", "O -0.441 1.946 -0.420", "O -1.494 -0.132 0.792", "O 0.506 -1.619 -0.007", "H -0.549 -2.275 2.850", "H 2.018 2.651 0.117", "H 1.099 -1.751 -2.548", "H -2.894 1.219 -0.951"], "the reactants' complex": ["O -1.869 1.579 -3.567", "Si -0.581 0.648 -3.109", "O 0.616 1.724 -2.693", "Si 0.249 2.903 -1.573", "O -1.104 3.655 -2.167", "Si -2.434 2.719 -2.499", "O -2.738 1.882 -1.103", "Si -1.523 0.982 -0.427", "O -2.010 0.242 0.890", "O -1.041 -0.028 -1.664", "O -0.281 2.062 -0.254", "O -1.103 -2.814 -1.422", "O -0.485 -1.547 2.038", "P 0.817 -1.786 1.329", "O 1.188 -0.454 0.593", "O 0.793 -2.959 0.299", "O 1.983 -2.217 2.271", "O 2.317 -0.739 4.335", "O -0.301 -0.037 4.356", "O 2.662 -0.293 -1.530", "H -0.166 -0.331 -4.102", "H 1.357 3.807 -1.302", "H -3.576 3.473 -2.995", "H 1.390 -0.399 4.457", "H -1.205 -1.845 -1.532", "H -1.951 -3.124 -1.066", "H -1.441 -0.447 1.356", "H 1.789 -0.469 -0.224", "H 0.025 -2.931 -0.380", "H 2.859 0.043 4.148", "H 2.153 -1.613 3.088", "H -0.821 -0.448 5.063", "H -0.474 -0.585 3.555", "H 2.630 -1.075 -2.104", "H 2.273 0.424 -2.061"], "saddle 1": ["O -2.853 -1.683 0.971", "Si -2.158 -2.947 0.139", "O -1.501 -3.910 1.328", "Si -0.371 -3.201 2.311", "O -1.140 -1.875 2.957", "Si -1.850 -0.784 1.934", "O -0.631 -0.276 0.923", "Si 0.329 -1.430 0.166", "O 1.247 -0.993 -1.076", "O -0.878 -2.294 -0.648", "O 0.764 -2.565 1.296", "O 0.018 -0.274 -3.414", "O -1.183 4.075 -1.701", "P -0.428 2.699 -1.519", "O -0.476 2.165 -2.974", "O -1.398 1.836 -0.623", "O 0.930 2.828 -0.922", "O 2.916 0.984 -1.297", "O 2.045 -0.281 1.384", "O 1.422 2.337 1.730", "H -3.103 -3.656 -0.714", "H 0.176 -4.100 3.316", "H -2.516 0.317 2.614", "H 1.960 -0.281 -1.038", "H -0.801 -0.785 -3.517", "H -0.997 1.125 -0.061", "H -1.180 4.651 -0.916", "H -0.282 1.155 -3.136", "H 0.450 -0.633 -2.601", "H 3.552 1.096 -0.575", "H 2.259 1.711 -1.179", "H 1.817 0.671 1.553", "H 2.071 -0.694 2.259", "H 0.596 2.430 2.227", "H 1.192 2.584 0.804"], "intermediate 1": ["O -3.141 1.399 -2.401", "Si -2.217 1.779 -1.085", "O -0.635 1.503 -1.583", "Si -0.268 -0.008 -2.211", "O -1.367 -0.245 -3.418", "Si -2.971 -0.165 -2.959", "O -3.104 -1.123 -1.659", "Si -2.136 -0.998 -0.186", "O -2.837 -2.350 0.455", "O -2.502 0.636 0.048", "O -0.643 -1.060 -1.004", "O 1.573 -2.101 0.351", "O 2.309 0.321 0.285", "P 1.618 1.442 1.123", "O 2.677 2.109 2.053", "O 1.278 2.584 0.078", "O 0.445 0.979 1.913", "O -1.264 -0.903 1.456", "O 0.039 -2.974 2.525", "O 4.897 2.887 0.979", "H -2.405 3.146 -0.617", "H 1.115 -0.098 -2.657", "H -3.877 -0.461 -4.064", "H -3.460 -2.777 -0.151", "H 1.214 -2.449 1.196", "H 0.771 -1.935 -0.189", "H 2.033 -0.667 0.425", "H 3.549 2.406 1.616", "H 0.618 2.308 -0.606", "H -0.868 -1.726 1.854", "H -0.597 -0.155 1.587", "H -0.342 -3.865 2.462", "H 0.260 -2.854 3.463", "H 5.497 2.141 0.818", "H 4.740 3.272 0.101"], "saddle 2": ["O -3.121 -2.277 -0.080", "Si -2.295 -2.902 -1.390", "O -0.858 -3.433 -0.722", "Si 0.076 -2.257 -0.041", "O -0.893 -1.549 1.126", "Si -2.405 -0.983 0.656", "O -2.097 0.115 -0.514", "Si -1.033 -0.191 -1.793", "O -1.131 0.488 -3.296", "O -1.908 -1.638 -2.328", "O 0.277 -1.090 -1.180", "O -0.074 1.338 -1.325", "O 1.679 2.263 2.978", "P 1.214 1.206 1.917", "O 0.576 0.060 2.820", "O 2.416 0.706 1.164", "O 0.109 1.795 1.038", "O -0.175 3.325 4.473", "O 2.780 -1.122 -2.436", "O 2.587 1.166 -1.292", "H -3.030 -3.979 -2.044", "H 1.331 -2.750 0.512", "H -3.162 -0.460 1.785", "H -1.624 -0.056 -3.929", "H -0.512 2.685 5.121", "H -0.396 2.145 -1.760", "H 0.946 2.663 3.553", "H 0.013 -0.576 2.316", "H 2.588 0.968 -0.261", "H -0.951 3.568 3.942", "H 0.007 1.561 -0.142", "H 2.811 -1.098 -3.405", "H 1.844 -1.301 -2.204", "H 2.799 0.289 -1.776", "H 1.614 1.320 -1.480"], "intermediate 2": ["O -3.117 -2.227 -0.064", "Si -2.304 -2.891 -1.365", "O -0.877 -3.437 -0.685", "Si 0.082 -2.256 -0.049", "O -0.868 -1.499 1.107", "Si -2.377 -0.923 0.630", "O -2.057 0.146 -0.559", "Si -0.990 -0.185 -1.840", "O -1.165 0.423 -3.376", "O -1.899 -1.658 -2.328", "O 0.299 -1.127 -1.218", "O -0.017 1.281 -1.449", "O 1.638 2.310 3.015", "P 1.224 1.257 1.948", "O 0.522 0.121 2.797", "O 2.405 0.769 1.179", "O 0.119 1.911 1.054", "O -0.183 3.232 4.588", "O 2.812 -1.147 -2.440", "O 2.526 1.168 -1.343", "H -3.060 -3.973 -1.988", "H 1.329 -2.756 0.516", "H -3.117 -0.367 1.756", "H -1.696 -0.149 -3.950", "H -0.511 2.542 5.187", "H -0.310 2.072 -1.927", "H 0.902 2.662 3.632", "H 0.002 -0.533 2.262", "H 2.585 1.009 -0.333", "H -0.965 3.519 4.089", "H 0.055 1.644 0.067", "H 2.845 -1.144 -3.409", "H 1.877 -1.335 -2.207", "H 2.781 0.294 -1.805", "H 1.508 1.248 -1.493"], "saddle 3": ["O 2.548 -3.034 -1.101", "Si 3.603 -1.923 -0.447", "O 4.222 -1.116 -1.757", "Si 3.078 -0.368 -2.714", "O 2.124 -1.619 -3.274", "Si 1.341 -2.485 -2.100", "O 0.482 -1.403 -1.201", "Si 1.258 -0.176 -0.303", "O 0.366 -0.583 1.190", "O 2.660 -0.858 0.366", "O 2.135 0.475 -1.700", "O -2.449 3.585 2.373", "O -2.100 1.266 -0.469", "P -2.890 0.673 0.770", "O -3.804 -0.451 0.161", "O -1.877 0.075 1.754", "O -3.775 1.712 1.400", "O -0.026 2.869 2.158", "O -2.227 -2.214 -0.954", "O 0.539 1.347 -0.124", "H 4.633 -2.544 0.376", "H 3.680 0.395 -3.802", "H 0.515 -3.560 -2.637", "H 0.516 -1.486 1.506", "H -1.450 3.283 2.292", "H -2.653 3.691 3.319", "H -1.116 1.369 -0.344", "H -3.250 -1.179 -0.283", "H -0.798 -0.249 1.449", "H 0.162 2.294 1.379", "H 0.231 2.341 2.930", "H -2.175 -3.033 -0.436", "H -1.308 -1.865 -0.969", "H 0.859 1.974 -0.792", "H -3.056 2.800 1.985"], "intermediate 3": ["O 2.658 -0.319 2.161", "Si 1.069 -0.155 1.737", "O 0.555 -1.714 1.438", "Si 1.403 -2.626 0.322", "O 2.964 -2.596 0.874", "Si 3.628 -1.073 1.030", "O 3.330 -0.314 -0.371", "Si 1.742 -0.103 -1.116", "O 0.150 0.121 -2.047", "O 1.043 0.602 0.274", "O 1.367 -1.751 -1.060", "O -0.436 2.557 -2.837", "O -4.379 -0.252 -0.368", "P -2.883 0.152 -0.037", "O -2.669 0.061 1.508", "O -2.817 1.677 -0.365", "O -1.986 -0.727 -0.833", "O -0.527 2.832 -0.089", "O 2.391 0.789 -2.348", "O -1.979 -2.208 2.484", "H 0.264 0.518 2.747", "H 0.864 -3.973 0.187", "H 5.026 -1.119 1.444", "H -0.048 1.040 -2.412", "H 0.288 2.997 -3.309", "H -0.432 2.943 -1.934", "H -5.065 0.226 0.131", "H -2.450 -0.867 1.887", "H -1.925 2.146 -0.207", "H -0.429 3.503 0.604", "H 0.109 2.108 0.121", "H 3.343 0.934 -2.247", "H -0.679 -0.213 -1.583", "H -1.058 -2.236 2.146", "H -2.430 -2.960 2.069"], "saddle 4": ["O -2.534 -2.888 -2.410", "Si -3.087 -1.388 -1.948", "O -2.467 -0.348 -3.088", "Si -0.820 -0.322 -3.261", "O -0.399 -1.895 -3.580", "Si -0.891 -3.079 -2.524", "O -0.292 -2.613 -1.055", "Si -0.589 -1.082 -0.504", "O 1.888 -1.176 -0.436", "O -2.276 -1.039 -0.563", "O -0.228 -0.024 -1.742", "O 0.879 2.400 -0.720", "O 1.816 2.274 2.884", "P 2.547 1.040 2.286", "O 2.825 1.119 0.821", "O 3.833 0.994 3.203", "O 1.759 -0.273 2.656", "O -2.026 0.762 2.331", "O -0.309 2.902 1.683", "O -0.262 -0.681 1.024", "H -4.538 -1.319 -1.836", "H -0.348 0.626 -4.259", "H -0.484 -4.419 -2.922", "H 2.290 -0.351 -0.082", "H -0.974 2.208 1.884", "H 1.638 1.996 -0.244", "H 0.465 1.643 -1.178", "H -2.107 0.573 3.280", "H 4.474 0.298 2.976", "H 0.919 2.547 2.410", "H -2.933 0.738 1.984", "H 1.034 -0.506 2.002", "H -0.023 2.743 0.745", "H 2.214 -1.248 -1.346", "H -0.991 -0.212 1.529"], "the products' complex": ["O 1.791 2.651 -2.780", "Si 0.327 2.115 -2.218", "O 0.374 2.386 -0.585", "Si 1.624 1.741 0.286", "O 2.992 2.301 -0.467", "Si 3.170 2.031 -2.095", "O 3.020 0.389 -2.268", "Si 1.673 -0.356 -1.676", "O -0.066 -3.531 -0.959", "O 0.399 0.460 -2.367", "O 1.608 0.111 -0.074", "O -2.747 1.382 -0.149", "O -1.657 -1.601 3.048", "P -1.020 -1.145 1.699", "O -1.622 -1.900 0.563", "O -1.131 0.407 1.562", "O 0.526 -1.417 1.901", "O -0.857 -0.423 5.208", "O -2.248 -0.680 -1.833", "O 1.691 -1.920 -1.910", "H -0.819 2.710 -2.886", "H 1.584 2.023 1.711", "H 4.400 2.571 -2.652", "H -0.666 -2.989 -0.389", "H -2.015 -1.189 -1.022", "H -3.674 1.380 0.138", "H -2.687 0.699 -0.869", "H 0.093 -0.568 5.350", "H -1.821 0.792 0.896", "H -1.332 -1.124 3.888", "H -0.952 0.541 5.143", "H 1.080 -0.977 1.211", "H -1.386 -0.412 -2.200", "H -0.633 -3.897 -1.655", "H 0.981 -2.562 -1.549"], "intermediate 4": ["O -0.467 -2.817 -0.970", "Si 0.998 -2.627 -1.734", "O 2.040 -3.592 -0.878", "Si 2.146 -3.225 0.747", "O 0.603 -3.483 1.332", "Si -0.567 -2.521 0.660", "O -0.065 -0.966 0.862", "Si 1.345 -0.374 0.103", "O 2.310 0.801 0.796", "O 1.452 -1.075 -1.450", "O 2.383 -1.625 0.825", "O 1.410 3.315 1.326", "O 0.549 1.193 -3.097", "P -0.405 1.284 -1.831", "O -1.448 0.144 -2.086", "O 0.424 0.991 -0.574", "O -1.014 2.648 -1.752", "O -1.066 3.281 0.761", "O -1.852 0.972 1.674", "O -3.348 -0.108 -0.365", "H 0.941 -2.963 -3.151", "H 3.136 -4.050 1.432", "H -1.896 -2.769 1.205", "H 3.020 0.434 1.345", "H 1.598 3.500 2.259", "H 1.762 2.403 1.154", "H 1.114 0.395 -3.066", "H -2.207 0.057 -1.407", "H -1.156 0.298 1.484", "H -0.060 3.329 1.022", "H -1.082 3.123 -0.248", "H -2.069 0.885 2.615", "H -1.408 2.415 1.171", "H -2.989 0.322 0.447", "H -4.132 0.408 -0.610"]}, "notes_on_the_results": {"doubts": ["For saddle 2: a further imaginary mode of 144i cm⁻¹ remained, though it was pushed along that mode and relaxed again.", "For intermediate 2: a further imaginary mode of 104i cm⁻¹ remained, though it was pushed along that mode and relaxed again."]}, "run_times": ["search by a learned potential (OrbMol-v2) plus a model of solvation (35 atoms): 1,004 s on 32 vCPUs (AMD EPYC).", "convergence of saddles, with the descents to their ends, by B3LYP-D4 in C-PCM water, in PySCF, 10 runs (35 atoms): 1,216 to 2,633 s each on 16 vCPUs (AMD EPYC, Intel Xeon).", "relaxation of the lowest candidates by B3LYP-D4 in C-PCM water, in PySCF, 9 runs (35 atoms): 126 to 1,317 s each on 16 vCPUs (AMD EPYC, Intel Xeon).", "vibrations by B3LYP-D4 in C-PCM water, in PySCF, 20 runs (35 atoms): 971 to 2,297 s each on 32 vCPUs (AMD EPYC, Intel Xeon).", "def2-TZVPD single points in PySCF, in four functionals in SMD water, and in ωB97M-V also in C-PCM and a vacuum, 16 runs (35 atoms): 977 to 1,846 s each on 16 vCPUs (AMD EPYC, Intel Xeon).", "search by a learned potential (OrbMol-v2) plus a model of solvation, 2 runs (15 to 20 atoms): 115 to 636 s each on 16 vCPUs (AMD EPYC, Intel Xeon).", "relaxation of the lowest candidates by B3LYP-D4 in C-PCM water, in PySCF, 2 runs (15 to 20 atoms): 135 to 182 s each on 8 vCPUs (AMD EPYC).", "vibrations by B3LYP-D4 in C-PCM water, in PySCF, 2 runs (15 to 20 atoms): 245 to 343 s each on 16 vCPUs (AMD EPYC).", "search by a learned potential (OrbMol-v2) plus a model of solvation (3 atoms): 10 s on 4 vCPUs (AMD EPYC).", "relaxation of the lowest candidates by B3LYP-D4 in C-PCM water, in PySCF (3 atoms): 17 s on 4 vCPUs (AMD EPYC).", "vibrations by B3LYP-D4 in C-PCM water, in PySCF (3 atoms): 7 s on 4 vCPUs (AMD EPYC).", "def2-TZVPD single points in PySCF, in four functionals in SMD water, and in ωB97M-V also in C-PCM and a vacuum, 3 runs (3 to 20 atoms): 18 to 479 s each on 4 vCPUs (AMD EPYC, Intel Xeon)."]}